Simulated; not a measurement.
{"series": "Adsorption of Zr(NMe2)4 on H-ended Si", "what_changes": "the face", "about": "These values are gathered from the members' own records, and the series may have further members that aren't given here. A pair of members is compared in the methods that have both. The methods disagree on it if two put it in opposite orders, each by more than any stated margin, and it's otherwise too close to tell if one is within that margin. Signs are counted likewise. A percentage is null where the mean size is within the margin. Agreement between methods doesn't show that they're right.", "quantities": [{"quantity": "adsorption energy, in eV", "methods_and_checks": ["Plane-wave PAW DFT, with one adsorbate in a periodic slab's cell. A learned potential proposed the poses, r²SCAN+rVV10 relaxed the best, and the other functionals took its lowest structure, which they relaxed again on metals and left as it was elsewhere, so another form may be lower in them. Each value is for the lowest structure found in which the adsorbate stays whole, counted from the clean slab and the free adsorbate, and is negative for binding. A member that reacted in every start, or in effect in its lowest structure, is missing. Reactions weren't searched for and no barrier was calculated, so a member with no remark on a lower product may be only metastable too. Members can also differ in their cell, as each one's coverage shows, and unlike surfaces in their slab's thickness and in how fully they're ended."], "members": [{"member": "Si(100)-(2×1), with one H on each dimer atom", "note": "0.8 per nm²; no bond to the surface; its class is unchecked against measurements", "r²SCAN+rVV10": -0.67, "rev-vdW-DF2": -0.64, "RPBE-D3": -0.64, "HSE06-D3": -0.82, "ωB97M-V": -0.81}, {"member": "Si(110), with one H on each top Si atom", "note": "0.8 per nm²; no bond to the surface; its class is unchecked against measurements", "r²SCAN+rVV10": -0.6, "rev-vdW-DF2": -0.57, "RPBE-D3": -0.6, "HSE06-D3": -0.72, "ωB97M-V": -0.71}, {"member": "Si(111), with one H on each top Si atom", "note": "0.9 per nm²; no bond to the surface; its class is unchecked against measurements", "r²SCAN+rVV10": -0.59, "rev-vdW-DF2": -0.59, "RPBE-D3": -0.62, "HSE06-D3": -0.78, "ωB97M-V": -0.73}], "agreement": {"margin": 0.05, "all methods": {"on_each_member's_sign": {"agree": 3, "disagree": 0}, "on_each_pair's_order": {"agree": 0, "disagree": 0, "too_close_to_tell": 3}}, "rev-vdW-DF2 against r²SCAN+rVV10": {"on_each_member's_sign": {"agree": 3, "disagree": 0}, "on_each_pair's_order": {"agree": 1, "disagree": 0, "too_close_to_tell": 2}, "mean_difference": 0.02, "mean_absolute_difference_as_percent_of_the_mean_size": 3.2, "mean_absolute_difference_in_changes_between_members_as_percent_of_their_mean_size": 37.5}, "RPBE-D3 against r²SCAN+rVV10": {"on_each_member's_sign": {"agree": 3, "disagree": 0}, "on_each_pair's_order": {"agree": 0, "disagree": 0, "too_close_to_tell": 3}, "mean_difference": 0.0, "mean_absolute_difference_as_percent_of_the_mean_size": 3.2, "mean_absolute_difference_in_changes_between_members_as_percent_of_their_mean_size": 75.0}, "HSE06-D3 against r²SCAN+rVV10": {"on_each_member's_sign": {"agree": 3, "disagree": 0}, "on_each_pair's_order": {"agree": 1, "disagree": 0, "too_close_to_tell": 2}, "mean_difference": -0.153, "mean_absolute_difference_as_percent_of_the_mean_size": 24.7, "mean_absolute_difference_in_changes_between_members_as_percent_of_their_mean_size": 87.5}, "ωB97M-V against r²SCAN+rVV10": {"on_each_member's_sign": {"agree": 3, "disagree": 0}, "on_each_pair's_order": {"agree": 2, "disagree": 0, "too_close_to_tell": 1}, "mean_difference": -0.13, "mean_absolute_difference_as_percent_of_the_mean_size": 21.0, "mean_absolute_difference_in_changes_between_members_as_percent_of_their_mean_size": 37.5}}}]}